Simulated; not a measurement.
{"material": "P4/n SrBr₂(001) on I-42d AgAlS₂(101)", "family": "junctions of semiconductors and insulators", "design": {"substrate": "AgAlS2", "film": "SrBr2", "fit": 1}, "method": "One abrupt interface between two stoichiometric slabs in vacuum, at 0 K, with the film strained to the substrate. Indices are on the axes of each space group's standard setting. Each crystal was relaxed beforehand in r²SCAN+rVV10 in VASP. The learned potential PET-MAD ranked its faces and endings, and with D3 chose the arrangement, and but for magnetic metals and some other magnets set the film's thinning and inner displacements and each slab's far face, which DFT holds as they are. r²SCAN+rVV10 in our DFT code (PAW, 480 eV, dipole correction) relaxed up to 6 Å on each side of the interface, and the same atoms of each slab alone, for up to three pairs of endings. The values are those of the pair with the highest work of separation less the cost of its two cuts, which is the potential's less what the bare slabs gain in DFT. Band edges are those of the unstrained bulk crystals in HSE06, plus any spin–orbit shift from r²SCAN in VASP, lined up by the atoms' potentials in each slab's middle, and followed to the interface along any field there.", "check_against_measurements": {"summary": "The valence offsets were compared with published measurements on 103 pairs, whatever face was measured, and the conduction offsets on 40, many of them derived from measured gaps. They were 0.91 and 0.93 eV off (root mean square). Half of the valence offsets were within 0.38 eV, but 19 missed by over 1 eV, and the worst by 3.9 eV. Sorted afterwards, those with a face that is said to be made neutral by a partly filled plane, or with a warning of a field, did no better than predicting no change, and those with a gap of over 6 eV were about 1.2 eV off. The work and the dipole are unchecked. About a fifth of the library was added after this comparison: most of its magnets, ordered alloys and semimetals, every crystal of over 24 atoms, and those with Pr, Nd or a noble gas.", "properties": {"valence offset": {"bar": "missed, with a mean error in a change of 0.92 eV, against a bar of 0.35 and 1.76 for predicting no change", "least_change_taken_as_resolved": "0.95 eV"}, "conduction offset": {"bar": "missed, with a mean error in a change of 0.70 eV, against a bar of 0.35 and 1.42 for predicting no change", "least_change_taken_as_resolved": "0.95 eV"}}}, "known_limit": "Our DFT code often warns that a k-mesh, which is shifted off Γ, lacks the crystal's symmetry. For 107 bulk crystals with that warning, the HSE06 gaps were within 0.1 eV of VASP's. Its effect on the slabs is untested.", "warnings": ["Only those faces of SrBr₂ that have small cells were tried, so it may have one of lower energy.", "Nothing tests how far the two crystals would react in time, or whether this interface could be grown. Other faces, endings or oxygen contents can give very different values."], "caution": "Some of these results are doubtful; see the notes after them.", "substrate": {"formula": "AgAlS2", "space_group": "I-42d", "lattice_lengths_A": [5.707, 5.707, 10.278], "face": "(101)", "cells_in_the_ending": 1, "outer_planes_before_relaxing": "S, Al at 0.4 Å, S at 1.0 Å, Al at 1.7 Å", "on_the_relaxed_bare_face": "each element's outermost atom lies at a depth of 0.0 Å for S, 1.0 Å for Al and 2.8 Å for Ag", "hse06_gap_eV": 3.19, "r2scan_rvv10_gap_without_spin_orbit_coupling_eV": 2.51, "spin_orbit_coupling_included": true, "bare_ionisation_energy_eV": 6.98, "bare_electron_affinity_eV": 3.78}, "film": {"formula": "SrBr2", "space_group": "P4/n", "lattice_lengths_A": [11.598, 11.598, 7.085], "face": "(001)", "cells_in_the_ending": 1, "outer_planes_before_relaxing": "Br, Br₄ at 0.9 Å, Sr₄ at 1.8 Å, SrBr₄ at 2.7 Å (the cut goes through a plane of Br₂, and leaves it partly filled, with Br)", "on_the_relaxed_bare_face": "each element's outermost atom lies at a depth of 0.0 Å for Br and 1.8 Å for Sr", "note": "The lattice lengths are the unstrained crystal's, and the bare levels the strained film's.", "hse06_gap_eV": 5.51, "r2scan_rvv10_gap_without_spin_orbit_coupling_eV": 5.03, "spin_orbit_coupling_included": true, "bare_ionisation_energy_eV": 7.3, "bare_electron_affinity_eV": 1.79}, "fit": "1 cell of SrBr₂(001) on 4 of AgAlS₂(101), with [010] along [010], in 134.2 Å² and 218 atoms; the film is strained by +1.4% and −1.6% in the plane and +0.2% along its normal", "values": {"valence_offset_eV": -1.04, "conduction_offset_eV": 1.28, "work_of_separation_J_per_m2": 0.59, "shortest_distance_across_A": 2.38, "interface_dipole_eV": -0.71, "alignment": "straddling (type I), with the lower conduction edge in AgAlS₂ and the higher valence edge in AgAlS₂"}, "standard_errors": {}, "definitions": {"valence_offset_eV": "The film's valence edge less the substrate's.", "conduction_offset_eV": "The film's conduction edge less the substrate's.", "work_of_separation_J_per_m2": "The energy to part the interface into two relaxed slabs, with the film still strained.", "shortest_distance_across_A": "The shortest distance between an atom of the substrate and one of the film.", "interface_dipole_eV": "How far joining raises the film's levels against the substrate's, from where a common vacuum level puts them."}, "search": ["the learned potential PET-MAD, with D3's dispersion, relaxed 32 placings of 2 pairs of endings, and has a work of separation of 0.59 J/m² for this one", "AgAlS₂ ends, before relaxing and in one cell of its face, in S, Al at 0.4 Å, S at 1.0 Å, Al at 1.7 Å", "SrBr₂ ends, before relaxing and in one cell of its face, in Br, Br₄ at 0.9 Å, Sr₄ at 1.8 Å, SrBr₄ at 2.7 Å (the cut goes through a plane of Br₂, and leaves it partly filled, with Br)"], "other_endings": ["in the same DFT with AgAlS₂ ending in Ag, S at 0.6 Å, Ag at 1.2 Å, S at 2.1 Å, which ranks 0.08 J/m² behind: valence offset −1.03 eV, conduction offset +1.29 eV, dipole −0.36 eV and work of separation 0.51 J/m², with a bare ionisation energy of 6.63 eV for AgAlS₂ and Br–Ag nearest across (its joined cell's furthest atom, of Br, moved 1.39 Å; less sure, for a rearranged joined cell and the start of a reaction or of mixing)"], "bonding": "shortest distance across 2.38 Å (Br–Al, the film's atom first); contacts within 1.17 times their covalent radii and 0.7 Å of both atoms' shortest: Br–Al 2.2 per nm² at 2.38–2.47 Å, Sr–S 3.7 per nm² at 2.99–3.44 Å", "structure": {"cell_A": [[-11.415, 0.0, 0.0], [0.0, -11.756, 0.0], [0.0, 0.0, 56.0]], "symbols": "Ag S Ag S Al S Al S Ag S Ag S Al S Al S Ag S Ag S Al S Al S Ag S Ag S Al S Al S Ag S Ag S Al S Al S Ag S Ag S Al S Al S Ag S Ag S Al S Al S Ag S Ag S Al S Al S Ag S Ag S Al S Al S Ag S Ag S Al S Al S Ag S Ag S Al S Al S Ag S Ag S Al S Al S Ag S Ag S Al S Al S Ag S Ag S Al S Al S Ag S Ag S Al S Al S Ag S Ag S Al S Al S Br Br Br Br Br Sr Sr Sr Sr Sr Br Br Br Br Br Br Br Br Br Br Sr Sr Sr Sr Sr Br Br Br Br Br Br Br Br Br Br Sr Sr Sr Sr Sr Br Br Br Br Br Br Br Br Br Br Sr Sr Sr Sr Sr Br Br Br Br Br Br Br Br Br Br Sr Sr Sr Sr Sr Br Br Br Br Br Br Br Br Br Br Sr Sr Sr Sr Sr Br Br Br Br Br", "substrate_atoms": 128, "positions_from_the_learned_potential_A": [[-2.66, -4.72, 8.0], [-6.56, -3.3, 7.52], [-2.56, -1.99, 8.78], [-4.41, -5.59, 9.33], [-5.78, -3.77, 9.54], [-4.55, -1.99, 10.27], [-5.7, -0.16, 10.92], [-7.13, -4.34, 11.3], [-2.87, -2.42, 12.14], [-1.18, -0.62, 12.78], [-5.71, -4.68, 13.4], [-4.28, -2.74, 14.24], [-5.71, -1.05, 14.65], [-7.39, -5.11, 15.27], [-2.85, -3.3, 15.9], [-1.43, -1.6, 16.3], [-5.71, -5.54, 17.14], [-4.03, -3.73, 17.77], [-5.71, -1.91, 18.39], [-7.13, -5.85, 19.23], [-2.85, -4.16, 19.64], [-1.68, -2.34, 20.26], [-2.85, -0.52, 20.89], [-4.28, -4.71, 21.3], [-5.7, -2.79, 22.21], [-4.08, -0.9, 22.74], [-3.04, -5.02, 23.54], [-7.29, -3.21, 24.16], [-2.81, -1.35, 24.56], [-4.53, -5.61, 25.5], [-5.34, -3.61, 25.09], [-4.36, -1.94, 26.11], [-11.22, -10.6, 8.0], [-3.7, -9.18, 7.52], [-11.12, -7.87, 8.78], [-1.55, -11.47, 9.33], [-2.93, -9.65, 9.54], [-1.7, -7.87, 10.27], [-2.85, -6.04, 10.92], [-4.27, -10.22, 11.3], [-0.02, -8.3, 12.14], [-9.74, -6.5, 12.78], [-2.85, -10.56, 13.4], [-1.43, -8.62, 14.24], [-2.85, -6.93, 14.65], [-4.53, -10.99, 15.27], [0.0, -9.17, 15.9], [-9.99, -7.48, 16.3], [-2.85, -11.42, 17.14], [-1.18, -9.6, 17.77], [-2.85, -7.79, 18.39], [-4.28, -11.73, 19.23], [-11.42, -10.03, 19.64], [-10.24, -8.22, 20.26], [0.0, -6.4, 20.89], [-1.45, -10.57, 21.27], [-2.84, -8.62, 22.14], [-1.21, -6.76, 22.75], [-0.03, -10.89, 23.35], [-4.35, -9.04, 24.16], [-0.06, -7.33, 24.61], [-1.59, -11.39, 25.25], [-2.81, -9.6, 25.71], [-1.5, -7.87, 26.2], [-8.36, -4.72, 8.0], [-0.85, -3.3, 7.52], [-8.26, -1.99, 8.78], [-10.11, -5.59, 9.33], [-0.08, -3.77, 9.54], [-10.26, -1.99, 10.27], [-11.41, -0.16, 10.92], [-1.42, -4.34, 11.3], [-8.58, -2.42, 12.14], [-6.88, -0.62, 12.78], [-0.0, -4.68, 13.4], [-9.99, -2.74, 14.24], [0.0, -1.05, 14.65], [-1.68, -5.11, 15.27], [-8.56, -3.3, 15.9], [-7.13, -1.6, 16.3], [0.0, -5.54, 17.14], [-9.74, -3.73, 17.77], [-0.0, -1.91, 18.39], [-1.43, -5.85, 19.23], [-8.56, -4.16, 19.64], [-7.39, -2.34, 20.26], [-8.56, -0.52, 20.89], [-9.95, -4.75, 21.31], [-11.27, -2.71, 21.99], [-9.7, -0.9, 22.77], [-8.76, -5.24, 23.52], [-1.44, -3.07, 23.95], [-8.6, -1.39, 24.68], [-10.3, -5.6, 25.49], [-0.01, -3.65, 25.58], [-10.05, -2.04, 26.23], [-5.51, -10.6, 8.0], [-9.41, -9.18, 7.52], [-5.41, -7.87, 8.78], [-7.26, -11.47, 9.33], [-8.64, -9.65, 9.54], [-7.41, -7.87, 10.27], [-8.56, -6.04, 10.92], [-9.98, -10.22, 11.3], [-5.73, -8.3, 12.14], [-4.03, -6.5, 12.78], [-8.56, -10.56, 13.4], [-7.13, -8.62, 14.24], [-8.56, -6.93, 14.65], [-10.24, -10.99, 15.27], [-5.71, -9.17, 15.9], [-4.28, -7.48, 16.3], [-8.56, -11.42, 17.14], [-6.88, -9.6, 17.77], [-8.56, -7.79, 18.39], [-9.99, -11.73, 19.23], [-5.71, -10.03, 19.64], [-4.53, -8.22, 20.26], [-5.71, -6.4, 20.89], [-7.09, -10.63, 21.32], [-8.46, -8.63, 22.03], [-6.86, -6.8, 22.78], [-5.92, -10.99, 23.6], [-9.97, -8.94, 24.05], [-5.74, -7.33, 24.66], [-7.47, -11.42, 25.59], [-8.6, -9.47, 25.74], [-7.21, -7.82, 26.29], [-7.6, -10.21, 48.48], [-8.56, -1.92, 47.29], [-4.98, -3.43, 47.23], [-6.64, -6.77, 47.29], [-10.22, -5.24, 47.23], [-11.37, -2.46, 46.29], [-6.01, -0.32, 46.65], [-3.83, -6.23, 46.29], [-9.19, -8.37, 46.65], [-7.6, -4.34, 45.72], [-2.89, -0.86, 45.62], [-4.29, -9.17, 45.57], [-0.9, -7.82, 45.62], [-10.91, -11.26, 45.57], [-7.6, -10.22, 44.78], [-1.89, -4.34, 44.93], [-6.59, -1.85, 43.99], [-5.25, -5.35, 43.8], [-8.61, -6.83, 43.99], [-9.95, -3.33, 43.8], [-1.89, -10.22, 43.83], [-9.28, -0.35, 43.01], [-3.72, -2.55, 43.06], [-5.92, -8.34, 43.01], [-0.07, -6.13, 43.06], [-0.83, -0.94, 42.17], [-4.3, -11.32, 42.17], [-2.95, -7.74, 42.16], [-10.9, -9.11, 42.17], [-7.6, -10.22, 41.25], [-1.89, -4.34, 41.28], [-8.66, -1.86, 40.37], [-5.2, -3.23, 40.37], [-6.54, -6.82, 40.36], [-10.0, -5.44, 40.37], [-0.2, -2.43, 39.48], [-5.76, -0.22, 39.48], [-3.58, -6.25, 39.48], [-9.44, -8.46, 39.48], [-7.6, -4.34, 38.72], [-2.9, -0.91, 38.47], [-4.26, -9.18, 38.48], [-0.89, -7.77, 38.47], [-10.94, -11.26, 38.48], [-7.6, -10.22, 37.7], [-1.89, -4.34, 37.73], [-6.59, -1.9, 36.97], [-5.23, -5.38, 36.95], [-8.61, -6.79, 36.97], [-9.97, -3.3, 36.95], [-1.89, -10.22, 36.72], [-9.29, -0.37, 35.95], [-3.73, -2.58, 35.95], [-5.91, -8.31, 35.95], [-0.05, -6.1, 35.95], [-0.83, -0.94, 35.07], [-4.3, -11.32, 35.07], [-2.95, -7.74, 35.07], [-10.9, -9.11, 35.07], [-7.6, -10.22, 34.15], [-1.89, -4.34, 34.19], [-8.66, -1.86, 33.27], [-5.2, -3.23, 33.27], [-6.54, -6.82, 33.27], [-10.0, -5.44, 33.27], [-0.22, -2.42, 32.39], [-5.87, -0.26, 32.43], [-3.5, -6.33, 32.28], [-9.31, -8.45, 32.43], [-7.63, -4.31, 31.71], [-2.99, -0.94, 31.58], [-4.43, -9.29, 31.66], [-0.68, -7.82, 31.5], [-10.83, -11.25, 31.46], [-7.59, -10.25, 30.36], [-1.79, -4.39, 30.66], [-6.5, -1.78, 29.73], [-5.37, -5.16, 29.87], [-8.67, -6.78, 29.87], [-9.93, -3.37, 29.91], [-2.0, -10.2, 30.09], [-9.38, -0.62, 28.81], [-3.59, -2.58, 28.99], [-5.93, -8.08, 28.98], [-0.1, -6.41, 28.64], [-1.11, -0.85, 28.53], [-4.16, -10.37, 27.61], [-2.97, -7.38, 29.08], [-10.06, -9.6, 27.65], [-1.62, -4.24, 27.23]], "relaxed_positions_A": [[-2.66, -4.72, 8.0], [-6.56, -3.3, 7.52], [-2.56, -1.99, 8.78], [-4.41, -5.59, 9.33], [-5.78, -3.77, 9.54], [-4.55, -1.99, 10.27], [-5.7, -0.16, 10.92], [-7.13, -4.34, 11.3], [-2.87, -2.42, 12.14], [-1.18, -0.62, 12.78], [-5.71, -4.68, 13.4], [-4.28, -2.74, 14.24], [-5.71, -1.05, 14.65], [-7.39, -5.11, 15.27], [-2.85, -3.3, 15.9], [-1.43, -1.6, 16.3], [-5.71, -5.54, 17.14], [-4.03, -3.73, 17.77], [-5.71, -1.91, 18.39], [-7.13, -5.85, 19.23], [-2.85, -4.16, 19.64], [-1.68, -2.34, 20.26], [-2.85, -0.52, 20.89], [-4.28, -4.71, 21.3], [-5.72, -2.79, 22.2], [-4.08, -0.92, 22.74], [-3.01, -5.05, 23.53], [-7.3, -3.21, 24.15], [-2.82, -1.36, 24.56], [-4.53, -5.6, 25.48], [-5.37, -3.61, 25.12], [-4.37, -1.95, 26.12], [-11.22, -10.6, 8.0], [-3.7, -9.18, 7.52], [-11.12, -7.87, 8.78], [-1.55, -11.47, 9.33], [-2.93, -9.65, 9.54], [-1.7, -7.87, 10.27], [-2.85, -6.04, 10.92], [-4.27, -10.22, 11.3], [-0.02, -8.3, 12.14], [-9.74, -6.5, 12.78], [-2.85, -10.56, 13.4], [-1.43, -8.62, 14.24], [-2.85, -6.93, 14.65], [-4.53, -10.99, 15.27], [0.0, -9.17, 15.9], [-9.99, -7.48, 16.3], [-2.85, -11.42, 17.14], [-1.18, -9.6, 17.77], [-2.85, -7.79, 18.39], [-4.28, -11.73, 19.23], [-11.42, -10.03, 19.64], [-10.24, -8.22, 20.26], [0.0, -6.4, 20.89], [-1.44, -10.57, 21.28], [-2.84, -8.61, 22.15], [-1.21, -6.77, 22.75], [-0.06, -10.89, 23.38], [-4.35, -9.06, 24.16], [-0.06, -7.34, 24.6], [-1.6, -11.41, 25.27], [-2.82, -9.61, 25.71], [-1.5, -7.88, 26.2], [-8.36, -4.72, 8.0], [-0.85, -3.3, 7.52], [-8.26, -1.99, 8.78], [-10.11, -5.59, 9.33], [-0.08, -3.77, 9.54], [-10.26, -1.99, 10.27], [-11.41, -0.16, 10.92], [-1.42, -4.34, 11.3], [-8.58, -2.42, 12.14], [-6.88, -0.62, 12.78], [0.0, -4.68, 13.4], [-9.99, -2.74, 14.24], [0.0, -1.05, 14.65], [-1.68, -5.11, 15.27], [-8.56, -3.3, 15.9], [-7.13, -1.6, 16.3], [0.0, -5.54, 17.14], [-9.74, -3.73, 17.77], [0.0, -1.91, 18.39], [-1.43, -5.85, 19.23], [-8.56, -4.16, 19.64], [-7.39, -2.34, 20.26], [-8.56, -0.52, 20.89], [-9.95, -4.75, 21.31], [-11.26, -2.71, 21.99], [-9.71, -0.9, 22.77], [-8.78, -5.25, 23.53], [-1.44, -3.08, 23.95], [-8.61, -1.38, 24.68], [-10.3, -5.61, 25.51], [-0.02, -3.66, 25.58], [-10.04, -2.06, 26.24], [-5.51, -10.6, 8.0], [-9.41, -9.18, 7.52], [-5.41, -7.87, 8.78], [-7.26, -11.47, 9.33], [-8.64, -9.65, 9.54], [-7.41, -7.87, 10.27], [-8.56, -6.04, 10.92], [-9.98, -10.22, 11.3], [-5.73, -8.3, 12.14], [-4.03, -6.5, 12.78], [-8.56, -10.56, 13.4], [-7.13, -8.62, 14.24], [-8.56, -6.93, 14.65], [-10.24, -10.99, 15.27], [-5.71, -9.17, 15.9], [-4.28, -7.48, 16.3], [-8.56, -11.42, 17.14], [-6.88, -9.6, 17.77], [-8.56, -7.79, 18.39], [-9.99, -11.73, 19.23], [-5.71, -10.03, 19.64], [-4.53, -8.22, 20.26], [-5.71, -6.4, 20.89], [-7.09, -10.63, 21.33], [-8.45, -8.63, 22.03], [-6.87, -6.8, 22.78], [-5.93, -11.01, 23.62], [-9.97, -8.95, 24.06], [-5.74, -7.34, 24.66], [-7.49, -11.43, 25.61], [-8.61, -9.47, 25.75], [-7.2, -7.82, 26.29], [-7.59, -10.21, 48.48], [-8.55, -1.91, 47.29], [-4.97, -3.43, 47.23], [-6.63, -6.76, 47.29], [-10.21, -5.24, 47.23], [-11.36, -2.45, 46.3], [-6.01, -0.31, 46.65], [-3.82, -6.22, 46.3], [-9.18, -8.36, 46.65], [-7.59, -4.34, 45.73], [-2.89, -0.86, 45.62], [-4.28, -9.17, 45.57], [-0.89, -7.81, 45.62], [-10.91, -11.26, 45.57], [-7.59, -10.21, 44.78], [-1.89, -4.33, 44.93], [-6.58, -1.85, 43.99], [-5.24, -5.35, 43.8], [-8.61, -6.83, 43.99], [-9.94, -3.32, 43.8], [-1.89, -10.22, 43.83], [-9.27, -0.34, 43.01], [-3.72, -2.55, 43.06], [-5.91, -8.33, 43.01], [-0.06, -6.13, 43.07], [-0.82, -0.94, 42.17], [-4.29, -11.32, 42.17], [-2.95, -7.73, 42.17], [-10.9, -9.11, 42.17], [-7.59, -10.21, 41.25], [-1.89, -4.33, 41.29], [-8.66, -1.85, 40.37], [-5.19, -3.23, 40.37], [-6.53, -6.82, 40.37], [-10.0, -5.44, 40.37], [-0.2, -2.43, 39.49], [-5.76, -0.21, 39.49], [-3.58, -6.24, 39.49], [-9.43, -8.46, 39.49], [-7.6, -4.34, 38.72], [-2.89, -0.9, 38.47], [-4.26, -9.17, 38.49], [-0.88, -7.77, 38.47], [-10.93, -11.25, 38.49], [-7.59, -10.21, 37.7], [-1.89, -4.33, 37.74], [-6.59, -1.89, 36.97], [-5.22, -5.38, 36.96], [-8.6, -6.78, 36.97], [-9.97, -3.29, 36.96], [-1.89, -10.21, 36.72], [-9.28, -0.37, 35.96], [-3.72, -2.58, 35.96], [-5.9, -8.3, 35.96], [-0.05, -6.09, 35.96], [-0.82, -0.94, 35.08], [-4.29, -11.32, 35.08], [-2.95, -7.73, 35.07], [-10.9, -9.11, 35.07], [-7.59, -10.21, 34.16], [-1.89, -4.33, 34.19], [-8.66, -1.85, 33.27], [-5.19, -3.23, 33.27], [-6.53, -6.82, 33.27], [-10.0, -5.44, 33.27], [-0.21, -2.41, 32.38], [-5.88, -0.26, 32.42], [-3.49, -6.33, 32.27], [-9.29, -8.45, 32.42], [-7.63, -4.31, 31.7], [-2.99, -0.93, 31.6], [-4.43, -9.29, 31.68], [-0.66, -7.81, 31.51], [-10.81, -11.25, 31.47], [-7.58, -10.25, 30.36], [-1.79, -4.39, 30.67], [-6.5, -1.79, 29.75], [-5.36, -5.16, 29.88], [-8.66, -6.77, 29.88], [-9.93, -3.37, 29.91], [-1.99, -10.19, 30.1], [-9.37, -0.62, 28.8], [-3.58, -2.57, 29.0], [-5.92, -8.08, 28.99], [-0.08, -6.41, 28.64], [-1.09, -0.85, 28.55], [-4.15, -10.38, 27.64], [-2.96, -7.39, 29.09], [-10.07, -9.58, 27.67], [-1.63, -4.24, 27.24]], "largest_force_eV_per_A": 0.024}, "notes_on_the_results": {"warnings": ["SrBr₂'s bare levels, and so the dipole, are those of its partly filled plane, and may be far from a real surface's. So may the line-up, where the crystals hardly bond."]}, "run_times": ["structure search with the learned potential PET-MAD and D3 (218 atoms): 496 s on 16 vCPUs (AMD EPYC).", "r²SCAN+rVV10 potentials and edges of a bulk crystal in our DFT code, 2 runs (8 to 30 atoms): 5 to 19 s each on 16 vCPUs (AMD EPYC, Intel Xeon).", "HSE06 band edges of a bulk crystal in our DFT code (8 atoms): 9 s on 16 vCPUs (AMD EPYC).", "HSE06 band edges of a bulk crystal in our DFT code (30 atoms): 23 s on 60 vCPUs (AMD EPYC).", "r²SCAN+rVV10 relaxation of a slab in our DFT code, 5 runs (90 to 218 atoms): 74 to 761 s each on 16 vCPUs (Intel Xeon).", "r²SCAN+rVV10 single point of a slab in our DFT code, 5 runs (90 to 218 atoms): 62 to 395 s each on 16 vCPUs (AMD EPYC, Intel Xeon)."]}